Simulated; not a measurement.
{"formula": "TiSe2", "space_group": "P-3m1", "property": "orbital make-up of the electronic states", "method": {"name": "r²SCAN+rVV10, with Löwdin's projections of the states", "program": "our DFT code", "known_error": "In our tests on 61 crystals, our DFT code and VASP agreed within 0.05 eV on a centre and 1 point on a share nine times in ten, but another choice of orbitals often changes a share by 10 to 60% of itself, and typically moves a centre by 0.1 eV, or by 0.3 for an early metal's d and 0.7 for a metal's p."}, "notes": ["Our DFT code projects the states on free atoms' orbitals, made orthogonal by Löwdin's method, and our own script averages over energy, so counts and shares are approximate.", "A shell's centre is the mean energy of the middle 80% of its filled states, over all its element's atoms, and its marks are the means around their 10% and 90% points. Its count includes its share of the bonds, so a formally empty shell has one too.", "Energies are from the Fermi level, and states are counted down to −17 eV. A shell may have gaps between its marks, so its centre is a mean and needn't be a level. Weight in a distant band can pull a mark far out, and the centre too.", "Densities of states are of both spins, and are converged to about 5%, except beside narrow peaks and in dips. Those at the Fermi level are averaged over about 0.1 eV, so beside a steep edge they take in its tail.", "The rest of the states lies in shells that aren't named, such as most elements' outer s, or in no orbital, as between the atoms. Most metals' empty p shells aren't projected on, so their neighbours' counts and shares take in part of that weight.", "These states are calculated without spin–orbit coupling, which would split Se 4p."], "caution": "The crystal's structure or ground state is in some doubt; see the notes after the results.", "structure": {"cell": {"a": 3.543, "c": 6.083}, "sites": [["Ti", "1a", 0, 0, 0], ["Se", "2d", "1/3", "2/3", 0.2501]], "relaxed_in": "r²SCAN+rVV10", "starting_structure": "a guess, made by putting other elements into another crystal's structure, and relaxing or resizing it with learned potentials"}, "values": {"filled_shells": {"Ti 3d": {"electrons_per_atom": 2.7, "centre_eV": -3.0, "lower_mark_eV": null, "upper_mark_eV": -1.4}, "Se 4p": {"electrons_per_atom": 4.5, "centre_eV": -3.02, "lower_mark_eV": -4.8, "upper_mark_eV": -1.3}}, "states_at_the_fermi_level_per_eV_per_atom": 0.18, "mean_states_per_eV_per_atom_in_ranges_from_the_fermi_level": {"−1.5 to 0 eV": 0.34, "−0.3 to 0 eV": 0.12, "0 to 0.3 eV": 0.36, "0 to 1.5 eV": 0.92}, "shares_at_the_fermi_level_percent": {"Ti 3d": 65, "Se 4p": 31, "the rest": 3}, "states_at_the_fermi_level_per_eV_per_atom_of_its_element": {"Ti 3d": 0.35, "Se 4p": 0.084}}, "ground_state": {"method": "r²SCAN+rVV10", "program": "our DFT code", "energy_above_hull_meV_per_atom": 0, "magnetic_order": "none"}, "notes_on_the_results": {"notes": ["Part of Ti 3d lies far down, among the s bands, which pull its lower mark down to −7.2 eV, so that isn't given as a value.", "Within 1.5 eV of the Fermi level the density of states, per eV and atom and averaged over about 0.1 eV, is highest (2.59) at +1.40 eV. Within 1.5 eV of the Fermi level it is lowest (0.11) at −0.10 eV.", "The remaining notes are on the crystal's structure and ground state.", "The crystal's relaxation began in space group P-3m1 with 9 atoms in the primitive cell, and ended within 0.03 Å of a smaller cell in that group.", "Only estimates put some other structures of this formula higher, so one may still be lower. They rest on stored DFT results in our DFT code's r²SCAN, shifted by a fit to the scale of our DFT code's r²SCAN+rVV10. Only the shift depends on structures that a learned potential relaxed."]}, "run_times": {"this_property": ["Our DFT code, r²SCAN+rVV10 single point with density of states (3 atoms, 864 k-points, 4,851-point k-mesh for the density of states): 23 s on 4 vCPUs (AMD EPYC)."]}}